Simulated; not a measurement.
{"formula": "YTiO3Br", "space_group": "C2/m", "property": "orbital make-up of the electronic states", "method": {"name": "r²SCAN, with Löwdin's projections of the states", "program": "our DFT code", "known_error": "In our tests on 61 crystals, our DFT code and VASP agreed within 0.05 eV on a centre and 1 point on a share nine times in ten, but another choice of orbitals often changes a share by 10 to 60% of itself, and typically moves a centre by 0.1 eV, or by 0.3 for an early metal's d and 0.7 for a metal's p."}, "notes": ["Our DFT code projects the states on free atoms' orbitals, made orthogonal by Löwdin's method, and our own script averages over energy, so counts and shares are approximate.", "A shell's centre is the mean energy of the middle 80% of its filled states, over all its element's atoms, and its marks are the means around their 10% and 90% points. Its count includes its share of the bonds, so a formally empty shell has one too.", "What a shell has below the lowest energy that is counted, as in the 2s bands of N, O and F, is left out, so its count can be short.", "Energies are from the valence-band top, and states are counted down to −12 eV. A shell may have gaps between its marks, so its centre is a mean and needn't be a level. Weight in a distant band can pull a mark far out, and the centre too.", "The shares of the highest filled and the lowest empty state are means over any states that are degenerate with them. Those within 0.3 eV can differ, since a flatter band nearby can outweigh that state.", "The rest of the states lies in shells that aren't named, such as most elements' outer s, or in no orbital, as between the atoms. Most metals' empty p shells aren't projected on, so their neighbours' counts and shares take in part of that weight.", "The d shell of Y is wide enough to take in part of the neighbours' states, so its weight in the filled states can be too high.", "These states are calculated without spin–orbit coupling, which would split Br 4p.", "The remaining notes are on the crystal's structure and ground state.", "In a wide-gap oxide of Ti, V, Nb, Ta, Mo or W, the gap in r²SCAN is typically 0 to 15% below the measured edge of absorption, by our tests."], "values": {"filled_shells": {"Y 4d": {"electrons_per_atom": 1.2, "centre_eV": -2.41, "lower_mark_eV": -3.8, "upper_mark_eV": -0.8}, "Ti 3d": {"electrons_per_atom": 1.9, "centre_eV": -3.09, "lower_mark_eV": -4.1, "upper_mark_eV": -1.4}, "O 2p": {"electrons_per_atom": 4.9, "centre_eV": -2.2, "lower_mark_eV": -3.9, "upper_mark_eV": -0.7}, "Br 4p": {"electrons_per_atom": 5.4, "centre_eV": -1.31, "lower_mark_eV": -2.8, "upper_mark_eV": -0.3}}, "shares_within_0.3_eV_of_the_valence_band_top_percent": {"Br 4p": 69, "O 2p": 26, "Y 4d": 2, "Ti 3d": 1, "the rest": 1}, "shares_within_0.3_eV_of_the_conduction_band_bottom_percent": {"Ti 3d": 88, "O 2p": 9, "Y 4d": 1, "the rest": 2}, "shares_of_the_highest_filled_state_percent": {"Br 4p": 54, "O 2p": 43, "Y 4d": 1, "Ti 3d": 1, "the rest": 1}, "shares_of_the_lowest_empty_state_percent": {"Ti 3d": 88, "O 2p": 9, "Y 4d": 3}}, "structure": {"cell": {"a": 9.83, "b": 3.91, "c": 10.25, "beta": 106.34}, "sites": [["Y", "4i", 0.2236, 0, 0.2183], ["Ti", "4i", 0.3803, 0, 0.5658], ["O", "4i", 0.1691, 0, 0.4387], ["O", "4i", 0.3447, 0, 0.7348], ["O", "4i", 0.4241, 0, 0.381], ["Br", "4i", 0.109, 0, 0.9]], "relaxed_in": "r²SCAN", "starting_structure": "a guess, made by putting other elements into another crystal's structure, and relaxing or resizing it with learned potentials"}, "ground_state": {"method": "r²SCAN", "program": "our DFT code", "energy_above_hull_meV_per_atom": 0, "magnetic_order": "none"}, "run_times": {"this_property": ["Our DFT code, r²SCAN single point with density of states (12 atoms, 7×7×7 k-mesh, 16×16×16 k-mesh for the density of states): 55 s on 16 vCPUs (AMD EPYC)."]}}